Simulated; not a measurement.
{"material": "P-43m Cu₃NbS₄(110) on P-4m2 Ga₂AsP(112) [zincblende (110)]", "family": "junctions of semiconductors and insulators", "design": {"substrate": "Ga2AsP", "film": "Cu3NbS4", "fit": 1}, "method": "One abrupt interface between two stoichiometric slabs in vacuum, at 0 K, with the film strained to the substrate. Indices are on the axes of each space group's standard setting. Each crystal was relaxed beforehand in r²SCAN+rVV10 in VASP. The learned potential PET-MAD ranked its faces and endings, and with D3 chose the arrangement, and but for magnetic metals and some other magnets set the film's thinning and inner displacements and each slab's far face, which DFT holds as they are. r²SCAN+rVV10 in our DFT code (PAW, 480 eV, dipole correction) relaxed up to 6 Å on each side of the interface, and the same atoms of each slab alone, for up to three pairs of endings. The values are those of the pair with the highest work of separation less the cost of its two cuts, which is the potential's less what the bare slabs gain in DFT. Band edges are those of the unstrained bulk crystals in HSE06, plus any spin–orbit shift from r²SCAN in VASP, lined up by the atoms' potentials in each slab's middle, and followed to the interface along any field there.", "check_against_measurements": {"summary": "The valence offsets were compared with published measurements on 103 pairs, whatever face was measured, and the conduction offsets on 40, many of them derived from measured gaps. They were 0.91 and 0.93 eV off (root mean square). Half of the valence offsets were within 0.38 eV, but 19 missed by over 1 eV, and the worst by 3.9 eV. Sorted afterwards, those with a face that is said to be made neutral by a partly filled plane, or with a warning of a field, did no better than predicting no change, and those with a gap of over 6 eV were about 1.2 eV off. The work and the dipole are unchecked. About a fifth of the library was added after this comparison: most of its magnets, ordered alloys and semimetals, every crystal of over 24 atoms, and those with Pr, Nd or a noble gas.", "properties": {"valence offset": {"bar": "missed, with a mean error in a change of 0.92 eV, against a bar of 0.35 and 1.76 for predicting no change", "least_change_taken_as_resolved": "0.95 eV"}, "conduction offset": {"bar": "missed, with a mean error in a change of 0.70 eV, against a bar of 0.35 and 1.42 for predicting no change", "least_change_taken_as_resolved": "0.95 eV"}}}, "warnings": ["Ga₂AsP is a small ordered cell, which stands for a crystal whose mixed atoms are usually disordered. Its gap and band edges may differ from a random one's by a few tenths of an eV.", "Nothing tests how far the two crystals would react in time, or whether this interface could be grown. Other faces, endings or oxygen contents can give very different values."], "caution": "Some of these results are doubtful; see the notes after them.", "substrate": {"formula": "Ga2AsP", "space_group": "P-4m2", "lattice_lengths_A": [3.912, 3.912, 5.561], "face": "(112)", "cells_in_the_ending": 1, "outer_planes_before_relaxing": "Ga₂AsP, Ga₂AsP at 2.0 Å", "on_the_relaxed_bare_face": "each element's outermost atom lies at a depth of 0.0 Å for As, 0.1 Å for P and 0.7 Å for Ga", "hse06_gap_eV": 1.76, "r2scan_rvv10_gap_without_spin_orbit_coupling_eV": 1.45, "spin_orbit_coupling_included": true, "bare_ionisation_energy_eV": 5.39, "bare_electron_affinity_eV": 3.63}, "film": {"formula": "Cu3NbS4", "space_group": "P-43m", "lattice_lengths_A": [5.448, 5.448, 5.448], "face": "(110)", "cells_in_the_ending": 1, "outer_planes_before_relaxing": "CuS, CuNbS₂ at 1.9 Å (the cut goes through a plane of Cu₂S₂, and leaves it partly filled, with CuS)", "on_the_relaxed_bare_face": "each element's outermost atom lies at a depth of 0.0 Å for S, 1.7 Å for Nb and 1.8 Å for Cu", "note": "The lattice lengths are the unstrained crystal's, and the bare levels the strained film's.", "hse06_gap_eV": 2.58, "r2scan_rvv10_gap_without_spin_orbit_coupling_eV": 1.81, "spin_orbit_coupling_included": true, "bare_ionisation_energy_eV": 7.74, "bare_electron_affinity_eV": 5.16}, "fit": "1 cell of Cu₃NbS₄(110) on 1 of Ga₂AsP(112), with [001] along [1-10], in 43.4 Å² and 88 atoms; the film is strained by +1.8% and +1.6% in the plane and −1.1% along its normal", "values": {"valence_offset_eV": -1.03, "conduction_offset_eV": -0.21, "work_of_separation_J_per_m2": 0.74, "shortest_distance_across_A": 2.21, "interface_dipole_eV": 1.32, "alignment": "staggered (type II), with the lower conduction edge in Cu₃NbS₄ and the higher valence edge in Ga₂AsP"}, "standard_errors": {}, "definitions": {"valence_offset_eV": "The film's valence edge less the substrate's.", "conduction_offset_eV": "The film's conduction edge less the substrate's.", "work_of_separation_J_per_m2": "The energy to part the interface into two relaxed slabs, with the film still strained.", "shortest_distance_across_A": "The shortest distance between an atom of the substrate and one of the film.", "interface_dipole_eV": "How far joining raises the film's levels against the substrate's, from where a common vacuum level puts them."}, "search": ["the learned potential PET-MAD, with D3's dispersion, relaxed 32 placings, and has a work of separation of 0.69 J/m² for this one", "Ga₂AsP ends, before relaxing and in one cell of its face, in Ga₂AsP, Ga₂AsP at 2.0 Å", "Cu₃NbS₄ ends, before relaxing and in one cell of its face, in CuS, CuNbS₂ at 1.9 Å (the cut goes through a plane of Cu₂S₂, and leaves it partly filled, with CuS)", "Ga₂AsP's indices are on its ordered cell's axes, and its (112) is the (110) face of its parent zincblende"], "other_endings": [], "bonding": "shortest distance across 2.21 Å (Cu–P, the film's atom first); contacts within 1.17 times their covalent radii and 0.7 Å of both atoms' shortest: Cu–P 2.3 per nm² at 2.21 Å, S–Ga 2.3 per nm² at 2.47 Å", "structure": {"cell_A": [[5.533, 0.0, 0.0], [0.0, 7.845, 0.0], [0.0, 0.0, 56.0]], "symbols": "Ga As P Ga Ga As P Ga Ga As P Ga Ga As P Ga Ga As P Ga Ga As P Ga Ga As P Ga Ga As P Ga Ga As P Ga Ga As P Ga Ga As P Ga Ga As P Ga Cu S Cu Nb S S S Cu Cu S Cu Nb S S S Cu Cu S Cu Nb S S S Cu Cu S Cu Nb S S S Cu Cu S Cu Nb S S S Cu", "substrate_atoms": 48, "positions_from_the_learned_potential_A": [[1.82, 3.82, 7.31], [2.96, 5.83, 6.63], [2.92, 1.84, 6.76], [1.74, 7.78, 7.35], [4.16, 1.84, 8.78], [5.53, 3.85, 8.87], [5.53, 7.76, 8.9], [4.13, 5.85, 8.81], [1.41, 7.74, 10.83], [2.8, 1.89, 10.82], [2.79, 5.8, 10.81], [1.39, 3.88, 10.87], [4.15, 5.77, 12.76], [0.0, 7.76, 12.79], [5.53, 3.84, 12.79], [4.15, 1.92, 12.82], [1.38, 3.82, 14.72], [2.77, 5.81, 14.75], [2.77, 1.89, 14.75], [1.38, 7.81, 14.79], [4.15, 1.87, 16.68], [5.53, 3.86, 16.71], [0.0, 7.78, 16.71], [4.15, 5.86, 16.75], [1.38, 7.76, 18.64], [2.77, 1.91, 18.67], [2.77, 5.83, 18.67], [1.38, 3.91, 18.71], [4.15, 5.81, 20.6], [0.0, 7.8, 20.63], [5.53, 3.88, 20.63], [4.15, 1.96, 20.67], [1.38, 3.86, 22.56], [2.77, 5.85, 22.6], [2.77, 1.93, 22.6], [1.38, 0.0, 22.63], [4.15, 1.9, 24.52], [0.01, 3.89, 24.55], [0.01, 7.82, 24.56], [4.16, 5.9, 24.58], [1.31, 7.76, 26.57], [2.74, 1.91, 26.51], [2.77, 5.89, 26.5], [1.43, 3.96, 26.54], [4.26, 5.87, 28.33], [0.2, 7.77, 28.76], [0.06, 3.91, 28.44], [4.54, 1.87, 28.09], [4.22, 3.36, 48.94], [3.0, 5.14, 49.37], [1.69, 5.41, 47.45], [4.45, 5.49, 47.56], [0.27, 3.54, 47.4], [0.31, 7.3, 47.5], [3.15, 5.52, 45.64], [4.51, 7.45, 45.62], [4.4, 3.56, 45.56], [3.12, 1.56, 45.57], [1.7, 1.56, 43.69], [4.47, 1.56, 43.69], [0.27, 7.53, 43.69], [0.28, 3.44, 43.69], [3.12, 1.56, 41.81], [4.45, 3.52, 41.78], [4.44, 7.45, 41.78], [3.12, 5.48, 41.76], [1.7, 5.48, 39.88], [4.47, 5.48, 39.88], [0.27, 3.6, 39.87], [0.28, 7.36, 39.88], [3.12, 5.48, 38.0], [4.45, 7.44, 37.97], [4.44, 3.53, 37.97], [3.12, 1.56, 37.95], [1.7, 1.56, 36.07], [4.47, 1.56, 36.07], [0.27, 7.53, 36.06], [0.28, 3.44, 36.07], [3.12, 1.56, 34.19], [4.42, 3.56, 34.2], [4.44, 7.42, 34.17], [3.15, 5.48, 34.13], [1.61, 5.57, 32.5], [4.42, 5.49, 32.17], [0.28, 3.63, 32.34], [0.21, 7.35, 32.31], [2.95, 5.59, 30.34], [1.13, 4.26, 30.32]], "relaxed_positions_A": [[1.82, 3.82, 7.31], [2.96, 5.83, 6.63], [2.92, 1.84, 6.76], [1.74, 7.78, 7.35], [4.16, 1.84, 8.78], [5.53, 3.85, 8.87], [5.53, 7.76, 8.9], [4.13, 5.85, 8.81], [1.41, 7.74, 10.83], [2.8, 1.89, 10.82], [2.79, 5.8, 10.81], [1.39, 3.88, 10.87], [4.15, 5.77, 12.76], [0.0, 7.76, 12.79], [5.53, 3.84, 12.79], [4.15, 1.92, 12.82], [1.38, 3.82, 14.72], [2.77, 5.81, 14.75], [2.77, 1.89, 14.75], [1.38, 7.81, 14.79], [4.15, 1.87, 16.68], [5.53, 3.86, 16.71], [0.0, 7.78, 16.71], [4.15, 5.86, 16.75], [1.38, 7.76, 18.64], [2.77, 1.91, 18.67], [2.77, 5.83, 18.67], [1.38, 3.91, 18.71], [4.15, 5.81, 20.6], [0.0, 7.8, 20.63], [5.53, 3.88, 20.63], [4.15, 1.96, 20.67], [1.38, 3.86, 22.56], [2.77, 5.85, 22.6], [2.77, 1.93, 22.6], [1.38, 0.0, 22.63], [4.15, 1.89, 24.51], [0.01, 3.89, 24.56], [0.01, 7.82, 24.57], [4.17, 5.89, 24.58], [1.31, 7.77, 26.56], [2.75, 1.91, 26.52], [2.76, 5.89, 26.5], [1.43, 3.95, 26.55], [4.28, 5.89, 28.29], [0.21, 7.77, 28.77], [0.05, 3.92, 28.45], [4.55, 1.87, 28.1], [4.2, 3.36, 48.96], [2.98, 5.14, 49.38], [1.67, 5.4, 47.46], [4.44, 5.49, 47.58], [0.25, 3.54, 47.41], [0.29, 7.29, 47.52], [3.13, 5.52, 45.66], [4.49, 7.44, 45.63], [4.38, 3.56, 45.57], [3.11, 1.56, 45.58], [1.68, 1.55, 43.71], [4.45, 1.56, 43.71], [0.25, 7.52, 43.7], [0.26, 3.43, 43.71], [3.1, 1.56, 41.83], [4.43, 3.51, 41.8], [4.43, 7.45, 41.8], [3.1, 5.48, 41.77], [1.68, 5.48, 39.89], [4.45, 5.48, 39.89], [0.25, 3.6, 39.89], [0.26, 7.35, 39.9], [3.1, 5.48, 38.02], [4.43, 7.44, 37.99], [4.43, 3.52, 37.98], [3.1, 1.56, 37.96], [1.68, 1.55, 36.08], [4.45, 1.56, 36.08], [0.25, 7.52, 36.08], [0.26, 3.43, 36.08], [3.1, 1.56, 34.21], [4.4, 3.55, 34.2], [4.43, 7.42, 34.18], [3.14, 5.48, 34.15], [1.59, 5.53, 32.54], [4.42, 5.5, 32.19], [0.27, 3.63, 32.35], [0.22, 7.35, 32.33], [2.97, 5.57, 30.36], [1.15, 4.29, 30.33]], "largest_force_eV_per_A": 0.061}, "notes_on_the_results": {"warnings": ["Cu₃NbS₄'s bare levels, and so the dipole, are those of its partly filled plane, and may be far from a real surface's. So may the line-up, where the crystals hardly bond.", "The joined cell has rearranged, moving an atom of Cu in Cu₃NbS₄ by 2.4 Å, and another search could end elsewhere.", "Alone, the slab of Cu₃NbS₄ has rearranged, moving an atom of Cu by 3.9 Å. Its bare levels are that slab's, and the work is measured against it."]}, "run_times": ["structure search with the learned potential PET-MAD and D3 (88 atoms): 127 s on 16 vCPUs (Intel Xeon).", "r²SCAN+rVV10 potentials and edges of a bulk crystal in our DFT code, 2 runs (4 to 8 atoms): 7 to 8 s each on 16 vCPUs (Intel Xeon).", "HSE06 band edges of a bulk crystal in our DFT code, 2 runs (4 to 8 atoms): 6 to 28 s each on 16 vCPUs (AMD EPYC).", "r²SCAN+rVV10 relaxation of a slab in our DFT code, 3 runs (40 to 88 atoms): 41 to 161 s each on 16 vCPUs (Intel Xeon).", "r²SCAN+rVV10 single point of a slab in our DFT code, 3 runs (40 to 88 atoms): 36 to 167 s each on 16 vCPUs (Intel Xeon)."]}